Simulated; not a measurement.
{"material": "I4/mcm CuAl₂(110) on R-3c AlF₃(0001)", "family": "metals on semiconductors and insulators", "design": {"substrate": "AlF3", "film": "CuAl2", "fit": 1}, "method": "One abrupt interface between two stoichiometric slabs in vacuum, at 0 K, with the film strained to the substrate. Indices are on the axes of each space group's standard setting. Each crystal was relaxed beforehand in r²SCAN+rVV10 in VASP. The learned potential PET-MAD ranked its faces and endings, and with D3 chose the arrangement, and but for magnetic metals and some other magnets set the film's thinning and inner displacements and each slab's far face, which DFT holds as they are. r²SCAN+rVV10 in our DFT code (PAW, 480 eV, dipole correction) relaxed up to 6 Å on each side of the interface, and the same atoms of each slab alone, for up to three pairs of endings. The values are those of the pair with the highest work of separation less the cost of its two cuts, which is the potential's less what the bare slabs gain in DFT. Band edges are those of the unstrained bulk crystals in HSE06, plus any spin–orbit shift from r²SCAN in VASP, lined up by the atoms' potentials in each slab's middle, and followed to the interface along any field there.", "check_against_measurements": {"summary": "The barriers were compared with published measurements on 249 pairs, whatever face was measured and with a pair's two barriers related by its measured gap, and were 0.45 eV off for electrons and 0.53 for holes (root mean square), with the largest misses on wide gaps. Their differences between two substrates under one metal beat predicting none, though for electrons only narrowly without the gaps of over 5 eV, but those between two metals on one substrate didn't: they were 0.44 eV off against 0.38, though 70% of those measured at 0.2 eV or more had the right sign. The works were compared with those of 62 pairs, mostly from liquid drops on ceramics or glass and then raised by 28% (the median by which the solid metals' calculated surface energies exceed their liquids' measured surface tensions), and were 0.76 J/m² too high on average, most of all on nitrides, SiC and diamond, and their differences were worse than predicting none (1.04 against 0.54 J/m²). The dipole is unchecked. Where two metals' barriers were calculated to differ by 0.65 eV or more, the measured difference was typically a third of that, so a ranking of metals is the calculation's, and may not hold in real contacts. The 25 electron barriers that were calculated at 0.6 eV or less, with 1.5 eV or more for holes, were 0.5 eV too low on average. About a fifth of the library was added after this comparison: most of its magnets, ordered alloys and semimetals, every crystal of over 24 atoms, and those with Pr, Nd or a noble gas. Eleven electron barriers with those metals, seven of them Cr's, were then 0.77 eV off, or 0.43 without Cr on BN, which was 2.2 eV too low. Three more were stopped unfinished.", "properties": {"electron barrier": {"bar": "missed, with an error in a change of substrate of 0.63 eV, against a bar of 0.40 and 1.31 for predicting no change", "least_change_taken_as_resolved": "0.65 eV"}, "hole barrier": {"bar": "missed, with an error in a change of substrate of 0.80 eV, against a bar of 0.40 and 1.71 for predicting no change", "least_change_taken_as_resolved": "0.8 eV"}}, "failed": {"a barrier's change between two metals on one substrate": "an error of 0.44 eV, against a bar of 0.40 and 0.38 for predicting no change", "work of separation": "an error in a change of 1.04 J/m², against a bar of 0.45 and 0.54 for predicting no change"}}, "known_limit": "Against measurements of liquid metals on crystals with a gap, this method's works of separation did worse than predicting no change. They are those of ideal, clean faces, and can be many times the measured ones, above all on diamond, SiC and nitrides. Our DFT code often warns that a k-mesh, which is shifted off Γ, lacks the crystal's symmetry. For 107 bulk crystals with that warning, the HSE06 gaps were within 0.1 eV of VASP's. Its effect on the slabs is untested.", "warnings": ["Nothing tests how far the two crystals would react in time, or whether this interface could be grown. Other faces, endings or oxygen contents can give very different values."], "caution": "Some of these results are doubtful; see the notes after them.", "substrate": {"formula": "AlF3", "space_group": "R-3c", "lattice_lengths_A": [4.795, 4.795, 12.48], "face": "(0001)", "cells_in_the_ending": 2, "outer_planes_before_relaxing": "F₃, Al₂ at 1.0 Å, F₆ at 2.1 Å", "on_the_relaxed_bare_face": "each element's outermost atom lies at a depth of 0.0 Å for F and 1.4 Å for Al", "hse06_gap_eV": 10.75, "r2scan_rvv10_gap_without_spin_orbit_coupling_eV": 9.22, "spin_orbit_coupling_included": false, "bare_ionisation_energy_eV": 14.45, "bare_electron_affinity_eV": 3.7}, "film": {"formula": "CuAl2", "space_group": "I4/mcm", "lattice_lengths_A": [5.99, 5.99, 4.791], "face": "(110)", "cells_in_the_ending": 1, "outer_planes_before_relaxing": "Al₂, Al at 1.3 Å, Cu₂ at 2.1 Å, Al at 2.9 Å", "on_the_relaxed_bare_face": "each element's outermost atom lies at a depth of 0.0 Å for Al and 2.2 Å for Cu", "note": "The lattice lengths are the unstrained crystal's, and the bare levels the strained film's.", "bare_work_function_eV": 4.51}, "fit": "2 cells of CuAl₂(110) on 2 of AlF₃(0001), with [001] along [11-20], in 39.8 Å² and 108 atoms; the film is strained by +0.1% and −2.0% in the plane and +0.9% along its normal", "values": {"electron_barrier_eV": 2.06, "hole_barrier_eV": 8.68, "work_of_separation_J_per_m2": 0.79, "shortest_distance_across_A": 1.88, "interface_dipole_eV": -1.25}, "standard_errors": {}, "definitions": {"electron_barrier_eV": "The substrate's conduction edge less the Fermi level.", "hole_barrier_eV": "The Fermi level less the substrate's valence edge.", "work_of_separation_J_per_m2": "The energy to part the interface into two relaxed slabs, with the film still strained.", "shortest_distance_across_A": "The shortest distance between an atom of the substrate and one of the film.", "interface_dipole_eV": "How far joining raises the film's levels against the substrate's, from where a common vacuum level puts them."}, "search": ["the learned potential PET-MAD, with D3's dispersion, relaxed 32 placings of 4 pairs of endings, and has a work of separation of 1.01 J/m² for this one", "AlF₃(0001) is made neutral by a partly filled outer plane, and ends, before relaxing and in 2 cells of its face, in F₃, Al₂ at 1.0 Å, F₆ at 2.1 Å", "CuAl₂ ends, before relaxing and in one cell of its face, in Al₂, Al at 1.3 Å, Cu₂ at 2.1 Å, Al at 2.9 Å"], "other_endings": ["in the same DFT with CuAl₂ ending in Al, Cu₂ at 0.8 Å, Al at 1.5 Å, Al₂ at 2.9 Å, which ranks 0.06 J/m² behind: electron barrier 3.10 eV, hole barrier 7.65 eV, dipole −2.31 eV and work of separation 0.73 J/m², with a bare work function of 4.49 eV for CuAl₂ and Al–F nearest across (its joined cell's furthest atom, of F, moved 2.63 Å; less sure, for a rearranged joined cell and a rearranged bare slab)", "in the same DFT with AlF₃ ending in F, Al at 1.0 Å, F₅ at 2.1 Å, which ranks 0.18 J/m² behind: electron barrier 1.96 eV, hole barrier 8.79 eV, dipole −0.06 eV and work of separation 0.55 J/m², with a bare ionisation energy of 13.36 eV for AlF₃ and Al–F nearest across (its joined cell's furthest atom, of Al, moved 1.94 Å; less sure, for a rearranged joined cell, a rearranged bare slab and the start of a reaction or of mixing)"], "bonding": "shortest distance across 1.88 Å (Al–F, the film's atom first); contacts within 1.17 times their covalent radii and 0.7 Å of both atoms' shortest: Al–F 7.5 per nm² at 1.88–1.91 Å, Al–Al 2.5 per nm² at 2.65 Å", "structure": {"cell_A": [[-2.398, 4.153, 0.0], [-7.193, -4.153, 0.0], [0.0, 0.0, 46.08]], "symbols": "F F F Al Al F F F F F F Al Al F F F F F F Al Al F F F F F F Al Al F F F F F F Al Al F F F F F F Al Al F F F F F F Al Al F F F F F F Al Al F F F F F F Al Al F F F Al Cu Cu Al Al Al Al Cu Cu Al Al Al Al Cu Cu Al Al Al Al Cu Cu Al Al Al Al Cu Cu Al Al Al Al Cu Cu Al Al Al", "substrate_atoms": 72, "positions_from_the_learned_potential_A": [[-7.16, 1.4, 7.13], [-3.46, 0.08, 7.72], [-2.07, 2.29, 7.34], [-4.78, -2.74, 8.74], [-2.57, 1.25, 8.51], [-3.91, 1.68, 9.62], [-1.84, 0.03, 9.65], [-3.86, -1.64, 9.69], [-6.3, -2.5, 9.54], [-6.73, -0.06, 9.53], [-1.51, 2.45, 9.71], [-2.36, -1.34, 10.69], [-7.27, -1.41, 10.67], [-3.35, -0.26, 11.73], [-5.3, 1.4, 11.71], [-3.33, 3.03, 11.74], [-8.13, -0.23, 11.71], [-7.67, -2.78, 11.74], [-5.78, -1.11, 11.68], [-4.81, 0.0, 12.75], [-9.58, -0.0, 12.78], [-1.44, 0.27, 13.81], [-1.91, 2.77, 13.81], [-3.84, 1.11, 13.81], [-6.24, 0.27, 13.81], [-4.31, -1.38, 13.81], [-6.24, -3.04, 13.81], [-2.4, 1.38, 14.85], [-7.19, 1.38, 14.85], [-3.35, 2.5, 15.89], [-2.88, -0.0, 15.89], [-0.96, 1.66, 15.89], [-5.75, -1.66, 15.89], [-7.68, -0.0, 15.89], [-5.75, 1.66, 15.89], [-4.8, 2.77, 16.93], [-7.19, -1.38, 16.93], [-8.63, -1.11, 17.97], [-6.71, -2.77, 17.97], [-1.44, -0.27, 17.97], [-3.84, -1.11, 17.97], [-4.31, 1.38, 17.97], [-6.24, -0.27, 17.97], [-2.4, 4.15, 19.01], [-4.8, -0.0, 19.01], [-0.96, 1.11, 20.05], [-2.88, 2.77, 20.05], [-8.15, 0.27, 20.05], [-5.75, 1.11, 20.05], [-5.28, -1.38, 20.05], [-3.35, 0.27, 20.05], [-2.4, 1.39, 21.05], [-4.8, -2.77, 21.06], [-6.25, -2.49, 22.13], [-6.72, 0.02, 22.2], [-1.49, 2.5, 22.16], [-3.84, 1.64, 22.13], [-1.85, 0.02, 22.13], [-3.85, -1.63, 22.12], [-7.23, -1.41, 23.15], [-2.39, -1.36, 23.1], [-8.15, -0.36, 24.33], [-7.59, -2.82, 24.24], [-5.76, -1.2, 24.25], [-3.35, -0.17, 24.13], [-5.31, 1.43, 24.18], [-3.39, 2.94, 24.29], [-2.49, 4.08, 25.31], [-4.84, -0.01, 25.06], [-4.11, -1.0, 26.31], [-1.66, 0.51, 26.1], [-5.95, 0.57, 26.31], [-2.73, -0.12, 38.95], [-0.33, -0.12, 38.5], [-1.53, 1.95, 38.5], [-3.92, 1.95, 37.77], [-1.55, 0.56, 36.38], [-3.9, -0.8, 36.38], [-3.92, 1.95, 35.05], [-1.53, 1.95, 34.28], [-0.33, -0.12, 34.28], [-2.72, -0.12, 33.49], [-2.77, 2.66, 32.13], [-5.06, 1.28, 32.18], [-2.73, -0.1, 30.85], [-0.36, -0.08, 29.95], [-1.58, 2.0, 29.96], [-3.95, 1.94, 29.02], [-1.68, 0.57, 27.93], [-3.83, -0.81, 28.14], [-7.52, -0.12, 38.95], [-5.12, -0.12, 38.5], [-3.92, -2.2, 38.5], [-6.32, -2.2, 37.77], [-6.34, 0.56, 36.38], [-8.7, -0.8, 36.38], [-6.32, -2.2, 35.05], [-3.92, -2.2, 34.28], [-5.12, -0.12, 34.28], [-7.52, -0.12, 33.49], [-5.18, -1.56, 32.19], [-7.52, -2.85, 32.12], [-7.57, -0.13, 30.85], [-5.16, -0.16, 30.07], [-3.92, -2.23, 30.09], [-6.35, -2.2, 29.01], [-6.51, 0.44, 28.09], [-8.79, -0.73, 27.78]], "relaxed_positions_A": [[-7.16, 1.4, 7.13], [-3.46, 0.08, 7.72], [-2.07, 2.29, 7.34], [-4.78, -2.74, 8.74], [-2.57, 1.25, 8.51], [-3.91, 1.68, 9.62], [-1.84, 0.03, 9.65], [-3.86, -1.64, 9.69], [-6.3, -2.5, 9.54], [-6.73, -0.06, 9.53], [-1.51, 2.45, 9.71], [-2.36, -1.34, 10.69], [-7.27, -1.41, 10.67], [-3.35, -0.26, 11.73], [-5.3, 1.4, 11.71], [-3.33, 3.03, 11.74], [-8.13, -0.23, 11.71], [-7.67, -2.78, 11.74], [-5.78, -1.11, 11.68], [-4.81, 0.0, 12.75], [-9.58, -0.0, 12.78], [-1.44, 0.27, 13.81], [-1.91, 2.77, 13.81], [-3.84, 1.11, 13.81], [-6.24, 0.27, 13.81], [-4.31, -1.38, 13.81], [-6.24, -3.04, 13.81], [-2.4, 1.38, 14.85], [-7.19, 1.38, 14.85], [-3.35, 2.5, 15.89], [-2.88, 0.0, 15.89], [-0.96, 1.66, 15.89], [-5.75, -1.66, 15.89], [-7.68, 0.0, 15.89], [-5.75, 1.66, 15.89], [-4.8, 2.77, 16.93], [-7.19, -1.38, 16.93], [-8.63, -1.11, 17.97], [-6.71, -2.77, 17.97], [-1.44, -0.27, 17.97], [-3.84, -1.11, 17.97], [-4.31, 1.38, 17.97], [-6.24, -0.27, 17.97], [-2.4, 4.15, 19.01], [-4.8, 0.0, 19.01], [-0.96, 1.11, 20.05], [-2.88, 2.77, 20.05], [-8.15, 0.27, 20.05], [-5.75, 1.11, 20.05], [-5.28, -1.38, 20.05], [-3.35, 0.27, 20.05], [-2.4, 1.38, 21.08], [-4.8, -2.77, 21.1], [-6.25, -2.47, 22.12], [-6.74, 0.01, 22.18], [-1.47, 2.49, 22.16], [-3.85, 1.65, 22.11], [-1.88, 0.0, 22.12], [-3.83, -1.65, 22.12], [-7.24, -1.41, 23.21], [-2.38, -1.37, 23.14], [-8.17, -0.36, 24.31], [-7.57, -2.83, 24.23], [-5.76, -1.16, 24.25], [-3.38, -0.21, 24.12], [-5.28, 1.41, 24.18], [-3.38, 2.96, 24.25], [-2.51, 4.08, 25.39], [-4.83, -0.01, 25.13], [-4.12, -1.04, 26.34], [-1.74, 0.5, 26.02], [-5.91, 0.61, 26.35], [-2.73, -0.07, 39.03], [-0.33, -0.07, 38.57], [-1.53, 2.0, 38.58], [-3.92, 2.01, 37.84], [-1.55, 0.61, 36.46], [-3.91, -0.75, 36.46], [-3.92, 2.0, 35.12], [-1.53, 2.01, 34.35], [-0.33, -0.07, 34.35], [-2.73, -0.07, 33.56], [-2.78, 2.69, 32.2], [-5.06, 1.33, 32.23], [-2.73, -0.07, 30.89], [-0.35, -0.05, 29.98], [-1.55, 2.04, 30.03], [-3.94, 1.99, 29.14], [-1.63, 0.69, 27.89], [-3.76, -0.74, 28.2], [-7.52, -0.07, 39.03], [-5.12, -0.07, 38.57], [-3.92, -2.15, 38.58], [-6.32, -2.15, 37.84], [-6.34, 0.61, 36.46], [-8.7, -0.75, 36.46], [-6.32, -2.15, 35.12], [-3.93, -2.15, 34.35], [-5.12, -0.07, 34.35], [-7.52, -0.07, 33.56], [-5.18, -1.49, 32.23], [-7.49, -2.82, 32.19], [-7.54, -0.07, 30.9], [-5.14, -0.11, 30.1], [-3.92, -2.18, 30.12], [-6.32, -2.17, 29.14], [-6.52, 0.46, 28.16], [-8.8, -0.7, 27.8]], "largest_force_eV_per_A": 0.027}, "notes_on_the_results": {"warnings": ["AlF₃'s bare levels, and so the dipole, are those of its partly filled plane, and may be far from a real surface's. So may the line-up, where the crystals hardly bond.", "The joined cell has rearranged, moving an atom of F in AlF₃ by 2.1 Å, and another search could end elsewhere.", "Alone, the slab of AlF₃ has rearranged, moving an atom of F by 1.5 Å. Its bare levels are that slab's, and the work is measured against it."]}, "run_times": ["structure search with the learned potential PET-MAD and D3 (108 atoms): 615 s on 16 vCPUs (AMD EPYC).", "r²SCAN+rVV10 potentials and edges of a bulk crystal in our DFT code (8 atoms): 9 s on 16 vCPUs (AMD EPYC).", "HSE06 band edges of a bulk crystal in our DFT code (8 atoms): 10 s on 16 vCPUs (Intel Xeon).", "r²SCAN+rVV10 relaxation of a slab in our DFT code, 7 runs (36 to 108 atoms): 35 to 350 s each on 16 vCPUs (AMD EPYC).", "r²SCAN+rVV10 single point of a slab in our DFT code, 7 runs (36 to 108 atoms): 42 to 211 s each on 16 vCPUs (AMD EPYC)."]}